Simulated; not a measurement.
{"formula": "La4Pd3Au5", "space_group": "Pm", "property": "orbital make-up of the electronic states", "method": {"name": "r²SCAN, with Löwdin's projections of the states", "program": "our DFT code", "known_error": "In our tests on 61 crystals, our DFT code and VASP agreed within 0.05 eV on a centre and 1 point on a share nine times in ten, but another choice of orbitals often changes a share by 10 to 60% of itself, and typically moves a centre by 0.1 eV, or by 0.3 for an early metal's d and 0.7 for a metal's p."}, "notes": ["Our DFT code projects the states on free atoms' orbitals, made orthogonal by Löwdin's method, and our own script averages over energy, so counts and shares are approximate.", "A shell's centre is the mean energy of the middle 80% of its filled states, over all its element's atoms, and its marks are the means around their 10% and 90% points. Its count includes its share of the bonds, so a formally empty shell has one too.", "Energies are from the Fermi level, and states are counted down to −12 eV, or −17 for La 5d. A shell may have gaps between its marks, so its centre is a mean and needn't be a level. Weight in a distant band can pull a mark far out, and the centre too.", "Densities of states are of both spins, and are converged to about 5%, except beside narrow peaks and in dips. Those at the Fermi level are averaged over about 0.1 eV, so beside a steep edge they take in its tail.", "The rest of the states lies in shells that aren't named, such as most elements' outer s, or in no orbital, as between the atoms. Most metals' empty p shells aren't projected on, so their neighbours' counts and shares take in part of that weight.", "The d shell of La is wide enough to take in part of the neighbours' states, so its weight in the filled states and at the Fermi level can be too high.", "The f shell of La is empty in the free atom, so its count is mixed in from other states, and its weight in the filled states and at the Fermi level depends much on the projection.", "These states are calculated without spin–orbit coupling, which would split Au 5d."], "caution": "The crystal's structure or ground state is in some doubt; see the notes after the results.", "structure": {"cell": {"a": 7.457, "b": 4.208, "c": 8.764, "beta": 89.73}, "sites": [["La", "1a", 0, 0, 0], ["La", "1a", 0.4888, 0, 0.1049], ["La", "1b", 0.1084, 0.5, 0.6067], ["La", "1b", 0.6053, 0.5, 0.5123], ["Pd", "1a", 0.3143, 0, 0.4251], ["Pd", "1a", 0.8146, 0, 0.689], ["Pd", "1b", 0.2882, 0.5, 0.9232], ["Au", "1a", 0.4107, 0, 0.7362], ["Au", "1a", 0.9182, 0, 0.381], ["Au", "1b", 0.195, 0.5, 0.2351], ["Au", "1b", 0.6898, 0.5, 0.8743], ["Au", "1b", 0.7873, 0.5, 0.1923]], "relaxed_in": "r²SCAN", "starting_structure": "a guess, made by putting other elements into another crystal's structure, and relaxing or resizing it with learned potentials"}, "values": {"filled_shells": {"La 5d": {"electrons_per_atom": 2.1, "centre_eV": -2.71, "lower_mark_eV": -5.6, "upper_mark_eV": -0.3}, "La 4f": {"electrons_per_atom": 0.2, "centre_eV": -2.54, "lower_mark_eV": -5.2, "upper_mark_eV": -0.3}, "Pd 4d": {"electrons_per_atom": 9.3, "centre_eV": -3.07, "lower_mark_eV": -4.8, "upper_mark_eV": -2.1}, "Au 5d": {"electrons_per_atom": 9.6, "centre_eV": -4.68, "lower_mark_eV": -5.7, "upper_mark_eV": -3.0}}, "states_at_the_fermi_level_per_eV_per_atom": 0.49, "mean_states_per_eV_per_atom_in_ranges_from_the_fermi_level": {"−1.5 to 0 eV": 0.37, "−0.3 to 0 eV": 0.44, "0 to 0.3 eV": 0.56, "0 to 1.5 eV": 0.71}, "shares_at_the_fermi_level_percent": {"La 5d": 52, "La 4f": 6, "Pd 4d": 5, "Au 5d": 4, "the rest": 33}, "states_at_the_fermi_level_per_eV_per_atom_of_its_element": {"La 5d": 0.76, "La 4f": 0.089, "Pd 4d": 0.1, "Au 5d": 0.046}}, "ground_state": {"method": "r²SCAN", "program": "our DFT code", "energy_above_hull_meV_per_atom": 15, "magnetic_order": "none"}, "notes_on_the_results": {"notes": ["Within 1.5 eV of the Fermi level the density of states, per eV and atom and averaged over about 0.1 eV, is highest (1.06) at +1.45 eV. Within 1.5 eV of the Fermi level it is lowest (0.29) at −1.30 eV.", "The remaining notes are on the crystal's structure and ground state.", "The crystal's relaxation moved far from the starting structure."]}, "run_times": {"this_property": ["Our DFT code, r²SCAN single point with density of states (12 atoms, 180 k-points, 1,152-point k-mesh for the density of states): 2.2 min on 16 vCPUs (AMD EPYC)."]}}